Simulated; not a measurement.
{"material": "ZrO2 with Ge on 12.5% of the cation sites, as a (001) film at +2% biaxial strain", "wanted": "its permittivity, stiffness and piezoelectric constants", "method": "Plane-wave PAW r²SCAN+rVV10 relaxations, in a cell of 96 sites, from starts that the learned potential PET-MAD proposed.", "no_result": "No stress-free polar phase was found for this composition, so there was no plane from which to strain a film.", "run_times": ["one phase's search with PET-MAD, and its r²SCAN+rVV10 relaxations, 3 runs (96 atoms): 393 to 583 s each on 4 vCPUs (AMD EPYC).", "one phase's search with PET-MAD, and its r²SCAN+rVV10 relaxations, 3 runs (96 atoms): 311 to 517 s each on 8 vCPUs (AMD EPYC)."]}